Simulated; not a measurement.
{"reaction": "Ir(EtCp)(cod) + HI → Ir(cod)I + EtCpH", "what": "Protolysis in the gas: the I of HI takes the place of EtCp on Ir, and that leaves with its H.", "abbreviations": {"EtCpH": "1-ethylcyclopentadiene, C7H10", "EtCp": "ethylcyclopentadienyl, C7H9", "cod": "1,5-cyclooctadiene, C8H12"}, "about": "One reaction of two uncharged molecules in the gas. The first is a precursor for atomic layer or chemical vapour deposition, a fragment of one or the product of its earlier exchanges, and the other a co-reactant, etchant, by-product or radical that it may meet. Such reactions run where doses overlap, and are only analogues of those on a surface. The reaction was listed by rule, so the same pair may react faster in another way, and its molecules may never have been made. Each is taken as a monomer, though some, such as BH3 and many of Al's, dimerise. Formulas show which atoms are joined, and no multiple bonds.", "method": {"program": "PySCF 2.15.1, in Gaussian basis sets with density fitting. Elements beyond Kr have scalar-relativistic core potentials, and lighter ones no relativity.", "search": "The learned potential OrbMol-v2 searched each molecule's shapes, conformers and spins. It sought the path from random guesses with the bonds half made, and by drawing the free molecules together, and followed each saddle down on both sides. Isomers of one complex are taken to interconvert freely.", "structures": "The lowest few forms of each molecule and the lowest path's saddles were relaxed in ωB97X-D3(BJ), in def2-TZVP with def2-SVP on C and H. So were that path's intermediates, and the reactants' complex and the deepest one where the potential binds them by over 34 kJ/mol, in one whole spin. That functional also gave the harmonic vibrations (by finite differences), the dipoles, the Mayer bond orders and the Hirshfeld charges, whose free atoms are spherical, spin-restricted Hartree–Fock ones.", "energies": "Single points on those structures in def2-TZVPD, with no counterpoise correction. ωB97M-V is the main method, and each molecule has the spin that is lowest in it. Open shells are unrestricted, and so is a singlet saddle, pair's complex or molecule with a partly filled d shell, where ωB97X-D3(BJ) finds that lower. Those states were tested for stability only in that functional, from which the others start. The d⁰ molecules of Cr, Ru and Os were tested too, unless a doubt says otherwise, but are taken as open shells only where all four functionals prefer that by 8 kJ/mol or more, since exact exchange favours it. Other singlet molecules are restricted and untested. r²SCAN has no exact exchange, and usually puts barriers too low. Spin–orbit coupling is left out, but for the levels of free O, OH and halogen atoms, which are from separate first-order PBE0 runs in our DFT code.", "thermal_terms": "Ideal gases at 1 bar, of rigid rotors with unscaled harmonic vibrations, each in one conformer. The entropy of modes under about 100 cm⁻¹ is damped by Grimme's formula. All the methods share these terms.", "rates": "Transition-state theory from the free reactants over each saddle, with Eckart's tunnelling. That is in series with their meeting, as hard spheres 5 Å across, and with the products' parting, by detailed balance with such a meeting (or for a single product, with its falling apart at kT/h). They're forward rates, in the limit of high pressure, with any complex in a steady state. An error of 10 kJ/mol changes one eightfold at 300 °C. The shared entropies' error can be tenfold too, and isn't in the spread."}, "known_errors": ["Against measurements on small molecules, ωB97M-V missed three of our five marks. Its reaction enthalpies are off by 7 kJ/mol on average (8%) in 27 cases with no transition metal, which passed, and by 20 (24%) in 14 with one, which missed. Its 16 rates of abstraction are off threefold on average, which passed. Its 12 other rates are off twentyfold, and their changes between like cases by 106%, which missed. The worst are its only two of transition metals: Ti(NMe2)4 with NH3 is ten million times too slow, for no known reason, and Fe(CO)4 with H2, which changes spin, 20,000 times too fast. Its 20 activation energies are off by 7 kJ/mol (42%), which missed. In that order CCSD(T), which lacks that Ti case, is off by 6%, 16%, elevenfold, eightfold and 21%. Four more cases have no calculated rate. Nearly all the rates are of silanes and germanes, and none is of Mo, W, Ru, Rh or Ir, nor of an exchange between centres, a silylation, an addition to an oxo or a transfer of O.", "In 47 random cases with a rate, most of them small, a separate search from other random starts gave one over ten times higher in 1 (2%), by 300,000 times, and over ten times lower in 2.", "DFT refines only the potential's lowest saddle for a stage, unless that fails. "], "molecules": {"Ir(EtCp)(cod)": {"spin": "singlet", "reacting_bonds": ["Ir–C 2.21 Å, order 0.43; summed over that group's 5 donor atoms, 1.95"], "charges_e": ["Ir +0.19"], "dipole_D": 1.19, "symmetry_number": 1}, "HI": {"spin": "singlet", "reacting_bonds": ["H–I 1.61 Å, order 0.99"], "dipole_D": 0.51, "symmetry_number": 1}, "Ir(cod)I": {"spin": "singlet", "reacting_bonds": ["Ir–I 2.57 Å, order 0.88"], "charges_e": ["Ir +0.19"], "dipole_D": 5.0, "symmetry_number": 1}, "EtCpH": {"spin": "singlet", "reacting_bonds": ["H–C 1.11 Å, order 0.92"], "dipole_D": 0.76, "symmetry_number": 1}}, "reaction_enthalpy_at_298_K_kJ_mol": {"ωB97M-V": 93.3, "PW6B95-D3(BJ)": 79.3, "PBE0-D3(BJ)": 77.6, "r²SCAN-D4": 69.0, "range": "24.3 kJ/mol, 30% of their mean size", "signs": "agree"}, "of_which_zero_point_kJ_mol": 9.5, "reaction_entropy_at_298_K_J_mol_K": 57.9, "ωB97M-V_reaction_free_energy_at_1_bar_kJ_mol": {"100 °C": 71.7, "200 °C": 66.1, "300 °C": 60.7, "400 °C": 55.5}, "paths": [{"whole_spin": "singlet", "tries": 256, "path": "The lowest found. A lower one may exist.", "stages": [{"saddle_between": "the reactants' complex and the products' complex, by descents on the potential, whose saddle is like this one", "imaginary_mode_cm-1": "161i", "enthalpy_over_the_free_reactants_at_298_K_kJ_mol": {"ωB97M-V": 66.7, "PW6B95-D3(BJ)": 55.5, "PBE0-D3(BJ)": 49.1, "r²SCAN-D4": 43.0, "range": "23.7 kJ/mol, 44% of their mean size", "signs": "agree"}, "of_which_zero_point_kJ_mol": 10.1, "entropy_at_298_K_J_mol_K": -153.8, "parting": ["Ir–C 2.20 Å, order 0.51; summed over that group's 5 donor atoms, 1.85", "H–I 2.41 Å, order 0.27"], "forming": ["Ir–I 4.03 Å, order 0.10", "H–C 1.18 Å, order 0.70"], "charge_on_the_first_reactants_atoms_e": 0.57, "structure_Å": "Ir 0.00 0.00 0.00; C 2.40 -3.20 -0.42; H 2.41 -4.25 -0.73; H 2.15 -2.60 -1.31; H 3.42 -2.93 -0.10; C 1.38 -2.98 0.69; H 1.65 -3.57 1.58; H 0.37 -3.34 0.41; C 1.23 -1.55 1.14; C 2.06 -0.46 0.83; H 2.94 -0.49 0.19; C 1.53 0.72 1.46; H 1.97 1.72 1.41; C 0.35 0.37 2.14; H -0.26 1.04 2.74; C 0.15 -1.11 2.07; H 0.00 -1.68 3.00; C -1.86 0.92 -0.45; H -2.44 0.88 0.48; C -0.83 1.89 -0.51; H -0.73 2.56 0.35; C -0.22 2.43 -1.80; H 0.69 2.98 -1.53; H -0.90 3.17 -2.26; C 0.13 1.31 -2.78; H 0.96 1.62 -3.43; H -0.72 1.10 -3.46; C 0.51 0.02 -2.05; H 1.56 -0.28 -2.16; C -0.44 -1.02 -1.80; H -0.06 -2.04 -1.74; C -1.90 -0.93 -2.20; H -2.41 -1.79 -1.75; H -2.00 -1.01 -3.29; C -2.57 0.36 -1.68; H -2.62 1.13 -2.46; H -3.61 0.13 -1.39; I -2.74 -2.79 0.97; H -0.87 -1.39 1.55"}], "lowest_complexes_found": [{"what": "the products' complex", "enthalpy_over_the_free_reactants_at_298_K_kJ_mol": {"ωB97M-V": -53.1, "PW6B95-D3(BJ)": -53.5, "PBE0-D3(BJ)": -59.4, "r²SCAN-D4": -53.3, "range": "6.3 kJ/mol, 11% of their mean size", "signs": "agree"}, "entropy_at_298_K_J_mol_K": -163.8, "parting": ["Ir–C 2.14 Å, order 0.51; summed over that group's 5 donor atoms, 2.17", "H–I 2.79 Å, order 0.00"], "forming": ["Ir–I 2.70 Å, order 0.75", "H–C 1.10 Å, order 0.94"], "charge_on_the_first_reactants_atoms_e": 0.21}, {"what": "the reactants' complex", "enthalpy_over_the_free_reactants_at_298_K_kJ_mol": {"ωB97M-V": -26.3, "PW6B95-D3(BJ)": -29.5, "PBE0-D3(BJ)": -31.6, "r²SCAN-D4": -29.6, "range": "5.3 kJ/mol, 18% of their mean size", "signs": "agree"}, "entropy_at_298_K_J_mol_K": -146.4, "parting": ["Ir–C 2.19 Å, order 0.48; summed over that group's 5 donor atoms, 1.96", "H–I 1.64 Å, order 0.86"], "forming": ["Ir–I 4.14 Å, order 0.04", "H–C 2.78 Å, order 0.00"], "charge_on_the_first_reactants_atoms_e": 0.04}]}], "rates": {"°C": [100, 200, 300, 400], "log10_rate_constant_cm3_per_molecule_and_s": {"ωB97M-V": [-23.9, -21.8, -20.4, -19.5], "PW6B95-D3(BJ)": [-22.3, -20.5, -19.4, -18.6], "PBE0-D3(BJ)": [-21.4, -19.8, -18.8, -18.1], "r²SCAN-D4": [-20.5, -19.2, -18.3, -17.6], "range": [3.4, 2.6, 2.1, 1.9]}, "ωB97M-V_log10_chance_per_collision": [-14.2, -12.2, -10.9, -9.9], "ωB97M-V_limited_at_300_°C_by": "a saddle", "ωB97M-V_tunnelling_factor_at_the_highest_saddle": [1.0, 1.0, 1.0, 1.0]}, "run_times": ["search over shapes, conformers and spins, with the learned potential OrbMol-v2 (37 atoms): 278 s on 16 vCPUs (AMD EPYC).", "ωB97X-D3(BJ) relaxations and vibrations, and single points in four functionals, in PySCF (37 atoms): 11,325 s on 16 vCPUs (AMD EPYC).", "search over shapes, conformers and spins, with the learned potential OrbMol-v2, 3 runs (2 to 22 atoms): 7 to 54 s each on 4 vCPUs (AMD EPYC, Intel Xeon).", "ωB97X-D3(BJ) relaxations and vibrations, and single points in four functionals, in PySCF, 2 runs (2 to 17 atoms): 11 to 633 s each on 4 vCPUs (AMD EPYC).", "ωB97X-D3(BJ) relaxations and vibrations, and single points in four functionals, in PySCF (22 atoms): 3,077 s on 8 vCPUs (Intel Xeon).", "search for a reaction's path, with the learned potential OrbMol-v2, 2 runs (39 atoms): 4,232 to 5,291 s each on 16 vCPUs (AMD EPYC).", "ωB97X-D3(BJ) saddle search and vibrations, and single points in four functionals, in PySCF (39 atoms): 8,451 s on 16 vCPUs (AMD EPYC).", "ωB97X-D3(BJ) relaxation of a complex, its vibrations, and single points in four functionals, in PySCF, 2 runs (39 atoms): 9,034 to 12,232 s each on 16 vCPUs (AMD EPYC, Intel Xeon)."]}